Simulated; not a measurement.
{"material": "I4₁/a CaWO₄(001) on P6₃/mmc YCuO₂(10-10)", "family": "junctions of semiconductors and insulators", "design": {"substrate": "YCuO2", "film": "CaWO4", "fit": 1}, "method": "One abrupt interface between two stoichiometric slabs in vacuum, at 0 K, with the film strained to the substrate. Indices are on the axes of each space group's standard setting. Each crystal was relaxed beforehand in r²SCAN+rVV10 in VASP. The learned potential PET-MAD ranked its faces and endings, and with D3 chose the arrangement, and but for magnetic metals and some other magnets set the film's thinning and inner displacements and each slab's far face, which DFT holds as they are. r²SCAN+rVV10 in our DFT code (PAW, 480 eV, dipole correction) relaxed up to 6 Å on each side of the interface, and the same atoms of each slab alone, for up to three pairs of endings. The values are those of the pair with the highest work of separation less the cost of its two cuts, which is the potential's less what the bare slabs gain in DFT. Band edges are those of the unstrained bulk crystals in HSE06, plus any spin–orbit shift from r²SCAN in VASP, lined up by the atoms' potentials in each slab's middle, and followed to the interface along any field there.", "check_against_measurements": {"summary": "The valence offsets were compared with published measurements on 103 pairs, whatever face was measured, and the conduction offsets on 40, many of them derived from measured gaps. They were 0.91 and 0.93 eV off (root mean square). Half of the valence offsets were within 0.38 eV, but 19 missed by over 1 eV, and the worst by 3.9 eV. Sorted afterwards, those with a face that is said to be made neutral by a partly filled plane, or with a warning of a field, did no better than predicting no change, and those with a gap of over 6 eV were about 1.2 eV off. The work and the dipole are unchecked. About a fifth of the library was added after this comparison: most of its magnets, ordered alloys and semimetals, every crystal of over 24 atoms, and those with Pr, Nd or a noble gas.", "properties": {"valence offset": {"bar": "missed, with a mean error in a change of 0.92 eV, against a bar of 0.35 and 1.76 for predicting no change", "least_change_taken_as_resolved": "0.95 eV"}, "conduction offset": {"bar": "missed, with a mean error in a change of 0.70 eV, against a bar of 0.35 and 1.42 for predicting no change", "least_change_taken_as_resolved": "0.95 eV"}}}, "known_limit": "Our DFT code often warns that a k-mesh, which is shifted off Γ, lacks the crystal's symmetry. For 107 bulk crystals with that warning, the HSE06 gaps were within 0.1 eV of VASP's. Its effect on the slabs is untested.", "warnings": ["Nothing tests how far the two crystals would react in time, or whether this interface could be grown. Other faces, endings or oxygen contents can give very different values."], "substrate": {"formula": "YCuO2", "space_group": "P6_3/mmc", "lattice_lengths_A": [3.519, 3.519, 11.347], "face": "(10-10)", "cells_in_the_ending": 1, "outer_planes_before_relaxing": "CuO₂, Y₂ at 1.0 Å, CuO₂ at 2.0 Å", "on_the_relaxed_bare_face": "each element's outermost atom lies at a depth of 0.0 Å for O, 0.0 Å for Cu and 0.9 Å for Y", "hse06_gap_eV": 3.93, "r2scan_rvv10_gap_without_spin_orbit_coupling_eV": 2.94, "spin_orbit_coupling_included": true, "bare_ionisation_energy_eV": 5.76, "bare_electron_affinity_eV": 1.83}, "film": {"formula": "CaWO4", "space_group": "I4_1/a", "lattice_lengths_A": [5.222, 5.222, 11.258], "face": "(001)", "cells_in_the_ending": 1, "outer_planes_before_relaxing": "O₂, CaW at 1.0 Å, O₂ at 2.0 Å, O₂ at 2.8 Å", "on_the_relaxed_bare_face": "each element's outermost atom lies at a depth of 0.0 Å for O, 1.0 Å for Ca and 1.1 Å for W", "note": "The lattice lengths are the unstrained crystal's, and the bare levels the strained film's.", "hse06_gap_eV": 5.58, "r2scan_rvv10_gap_without_spin_orbit_coupling_eV": 4.54, "spin_orbit_coupling_included": true, "bare_ionisation_energy_eV": 8.54, "bare_electron_affinity_eV": 2.96}, "fit": "3 cells of CaWO₄(001) on 2 of YCuO₂(10-10), with [110] along [1-210], in 79.9 Å² and 222 atoms; the film is strained by +2.4% and −4.7% in the plane and +0.9% along its normal", "values": {"valence_offset_eV": -2.49, "conduction_offset_eV": -0.84, "work_of_separation_J_per_m2": 0.88, "shortest_distance_across_A": 2.28, "interface_dipole_eV": 0.28, "alignment": "staggered (type II), with the lower conduction edge in CaWO₄ and the higher valence edge in YCuO₂"}, "standard_errors": {}, "definitions": {"valence_offset_eV": "The film's valence edge less the substrate's.", "conduction_offset_eV": "The film's conduction edge less the substrate's.", "work_of_separation_J_per_m2": "The energy to part the interface into two relaxed slabs, with the film still strained.", "shortest_distance_across_A": "The shortest distance between an atom of the substrate and one of the film.", "interface_dipole_eV": "How far joining raises the film's levels against the substrate's, from where a common vacuum level puts them."}, "search": ["the learned potential PET-MAD, with D3's dispersion, relaxed 32 placings, and has a work of separation of 0.93 J/m² for this one", "YCuO₂ ends, before relaxing and in one cell of its face, in CuO₂, Y₂ at 1.0 Å, CuO₂ at 2.0 Å", "CaWO₄ ends, before relaxing and in one cell of its face, in O₂, CaW at 1.0 Å, O₂ at 2.0 Å, O₂ at 2.8 Å"], "other_endings": [], "bonding": "shortest distance across 2.28 Å (W–O, the film's atom first); contacts within 1.17 times their covalent radii and 0.7 Å of both atoms' shortest: W–O 1.3 per nm² at 2.28 Å, O–Y 5.0 per nm² at 2.33–2.50 Å, Ca–O 2.5 per nm² at 2.40–2.52 Å, Ca–Cu 1.3 per nm² at 2.79 Å, W–Cu 1.3 per nm² at 3.05 Å", "structure": {"cell_A": [[-7.038, 0.0, 0.0], [-3.519, -11.347, 0.0], [0.0, 0.0, 50.4]], "symbols": "Cu O O Y Y Cu O O Cu O O Y Y Cu O O Cu O O Y Y Cu O O Cu O O Y Y Cu O O Cu O O Y Y Cu O O Cu O O Y Y Cu O O Cu O O Y Y Cu O O Cu O O Y Y Cu O O Cu O O Y Y Cu O O Cu O O Y Y Cu O O Cu O O Y Y Cu O O Cu O O Y Y Cu O O O O Ca W O O O O Ca W O O O O Ca W O O O O Ca W O O O O Ca W O O O O Ca W O O O O Ca W O O O O Ca W O O O O Ca W O O O O Ca W O O O O Ca W O O O O Ca W O O O O Ca W O O O O Ca W O O O O Ca W O O O O Ca W O O O O Ca W O O O O Ca W O O O O Ca W O O O O Ca W O O O O Ca W O O", "substrate_atoms": 96, "positions_from_the_learned_potential_A": [[-7.03, -8.51, 6.54], [-7.03, -10.32, 6.51], [-7.04, -6.71, 6.51], [-5.28, -11.17, 7.43], [-5.28, -5.86, 7.43], [-3.52, -2.84, 8.5], [-3.51, -1.03, 8.41], [-3.52, -4.64, 8.41], [-5.28, -8.51, 9.46], [-5.28, -10.32, 9.47], [-5.28, -6.7, 9.47], [-3.52, -0.04, 10.45], [-7.04, -5.63, 10.45], [-5.28, -2.84, 11.47], [-5.28, -1.02, 11.47], [-5.28, -4.65, 11.47], [-7.04, -8.51, 12.49], [-7.04, -10.32, 12.49], [-7.04, -6.7, 12.49], [-1.76, 0.0, 13.5], [-5.28, -5.67, 13.5], [-3.52, -2.84, 14.52], [-3.52, -1.02, 14.52], [-3.52, -4.65, 14.52], [-5.28, -8.51, 15.54], [-5.28, -10.32, 15.54], [-5.28, -6.7, 15.54], [-3.52, 0.0, 16.55], [-7.04, -5.67, 16.55], [-5.28, -2.84, 17.57], [-5.28, -1.02, 17.57], [-5.28, -4.65, 17.57], [-7.03, -8.51, 18.6], [-7.04, -10.31, 18.56], [-7.02, -6.71, 18.57], [-5.29, -11.33, 19.6], [-5.27, -5.68, 19.62], [-3.51, -2.85, 20.65], [-3.54, -1.04, 20.58], [-3.49, -4.67, 20.59], [-5.35, -8.51, 21.5], [-5.34, -10.3, 21.61], [-5.3, -6.72, 21.65], [-3.54, -0.1, 22.63], [-7.02, -5.5, 22.65], [-5.3, -2.61, 23.2], [-5.36, -0.81, 23.73], [-5.21, -4.45, 23.12], [-3.51, -8.51, 6.54], [-3.52, -10.32, 6.51], [-3.52, -6.71, 6.51], [-8.79, -11.17, 7.43], [-8.8, -5.86, 7.43], [-7.04, -2.84, 8.5], [-7.03, -1.03, 8.41], [-7.04, -4.64, 8.41], [-8.8, -8.51, 9.46], [-8.8, -10.32, 9.47], [-8.8, -6.7, 9.47], [-7.04, -0.04, 10.45], [-3.52, -5.63, 10.45], [-1.76, -2.84, 11.47], [-1.76, -1.02, 11.47], [-1.76, -4.65, 11.47], [-3.52, -8.51, 12.49], [-3.52, -10.32, 12.49], [-3.52, -6.7, 12.49], [-5.28, 0.0, 13.5], [-8.8, -5.67, 13.5], [-7.04, -2.84, 14.52], [-7.04, -1.02, 14.52], [-7.04, -4.65, 14.52], [-8.8, -8.51, 15.54], [-8.8, -10.32, 15.54], [-8.8, -6.7, 15.54], [-7.04, 0.0, 16.55], [-3.52, -5.67, 16.55], [-1.76, -2.84, 17.57], [-1.76, -1.02, 17.57], [-1.76, -4.65, 17.57], [-3.53, -8.51, 18.59], [-3.53, -10.31, 18.57], [-3.52, -6.71, 18.57], [-8.81, -11.31, 19.59], [-8.78, -5.71, 19.6], [-7.05, -2.81, 20.66], [-7.04, -0.99, 20.61], [-7.05, -4.62, 20.57], [-8.74, -8.49, 21.5], [-8.78, -10.29, 21.6], [-8.74, -6.69, 21.62], [-3.56, -11.32, 22.63], [-3.49, -5.63, 22.63], [-1.75, -2.84, 23.0], [-1.74, -1.08, 23.44], [-1.79, -4.57, 23.58], [-5.05, -8.45, 43.89], [-2.01, -1.75, 43.89], [-5.28, -10.77, 42.9], [-8.8, -10.77, 42.92], [-7.3, -10.44, 41.99], [-10.3, -11.1, 41.98], [-4.93, -9.16, 41.05], [-2.12, -1.03, 41.05], [-7.04, -1.31, 40.12], [-3.52, -8.88, 40.0], [-7.32, -11.14, 39.09], [-3.25, -10.4, 39.08], [-1.46, -0.95, 38.25], [-5.59, -9.24, 38.25], [-8.8, -10.77, 37.23], [-5.28, -10.77, 37.34], [-3.9, -10.46, 36.27], [-6.66, -11.08, 36.27], [-1.38, -1.63, 35.38], [-5.66, -8.56, 35.37], [-3.52, -8.88, 34.42], [-7.04, -1.31, 34.31], [-3.83, -11.14, 33.39], [-6.74, -10.4, 33.39], [-4.98, -8.51, 32.57], [-2.07, -1.68, 32.57], [-5.28, -10.77, 31.55], [-8.8, -10.77, 31.66], [-7.42, -10.46, 30.59], [-10.18, -11.08, 30.59], [-4.93, -9.22, 29.63], [-2.16, -0.95, 29.56], [-7.07, -1.29, 28.75], [-3.53, -8.88, 28.6], [-7.27, -11.08, 27.64], [-10.21, -10.4, 27.69], [-1.48, -0.88, 26.57], [-5.46, -9.19, 26.84], [-8.84, -10.94, 25.83], [-5.29, -10.65, 25.8], [-3.87, -10.25, 24.79], [-6.77, -10.51, 24.8], [-5.05, -0.88, 43.89], [-5.52, -5.53, 43.89], [-5.28, -3.2, 42.9], [-1.76, -3.21, 42.92], [-7.3, -2.88, 41.99], [-3.26, -3.53, 41.98], [-4.93, -1.59, 41.05], [-5.64, -4.82, 41.05], [-3.52, -5.1, 40.12], [-3.52, -1.31, 40.0], [-7.32, -3.57, 39.09], [-3.25, -2.84, 39.08], [-4.98, -4.73, 38.25], [-5.59, -1.68, 38.25], [-1.76, -3.2, 37.23], [-5.28, -3.2, 37.34], [-3.9, -2.89, 36.27], [-6.66, -3.52, 36.27], [-4.9, -5.41, 35.38], [-5.66, -1.0, 35.37], [-3.52, -1.31, 34.42], [-3.52, -5.1, 34.31], [-3.83, -3.57, 33.39], [-6.74, -2.84, 33.39], [-4.98, -0.95, 32.57], [-5.59, -5.46, 32.57], [-5.28, -3.2, 31.55], [-1.76, -3.2, 31.66], [-7.42, -2.89, 30.59], [-3.14, -3.52, 30.59], [-4.93, -1.61, 29.7], [-5.61, -4.78, 29.67], [-3.47, -5.11, 28.75], [-3.59, -1.29, 28.58], [-7.27, -3.56, 27.74], [-3.23, -2.86, 27.75], [-5.01, -4.85, 26.93], [-5.47, -1.59, 27.07], [-1.75, -3.24, 25.82], [-5.26, -3.19, 26.21], [-3.9, -2.92, 25.15], [-6.64, -3.31, 25.14], [-1.53, -4.66, 43.89], [-9.04, -9.32, 43.89], [-8.8, -6.99, 42.9], [-5.28, -6.99, 42.92], [-3.78, -6.66, 41.99], [-6.78, -7.31, 41.98], [-8.44, -5.38, 41.05], [-9.16, -8.6, 41.05], [-7.04, -8.88, 40.12], [-7.04, -5.1, 40.0], [-3.8, -7.36, 39.09], [-6.76, -6.62, 39.08], [-8.5, -8.51, 38.25], [-2.07, -5.46, 38.25], [-5.28, -6.99, 37.23], [-8.8, -6.99, 37.34], [-7.42, -6.67, 36.27], [-3.14, -7.3, 36.27], [-8.42, -9.2, 35.38], [-2.14, -4.78, 35.37], [-7.04, -5.1, 34.42], [-7.04, -8.88, 34.31], [-7.35, -7.35, 33.39], [-3.22, -6.62, 33.39], [-8.5, -4.73, 32.57], [-9.11, -9.24, 32.57], [-8.8, -6.99, 31.55], [-5.28, -6.99, 31.66], [-3.9, -6.67, 30.59], [-6.66, -7.3, 30.59], [-8.4, -5.44, 29.61], [-9.14, -8.53, 29.6], [-7.04, -8.9, 28.7], [-6.98, -5.13, 28.6], [-3.75, -7.34, 27.69], [-6.75, -6.7, 27.72], [-8.55, -8.5, 26.53], [-1.95, -5.48, 26.72], [-5.24, -6.96, 26.0], [-8.76, -6.94, 25.71], [-7.26, -6.76, 24.73], [-3.2, -7.02, 24.69]], "relaxed_positions_A": [[-7.03, -8.51, 6.54], [-7.03, -10.32, 6.51], [-7.04, -6.71, 6.51], [-5.28, -11.17, 7.43], [-5.28, -5.86, 7.43], [-3.52, -2.84, 8.5], [-3.51, -1.03, 8.41], [-3.52, -4.64, 8.41], [-5.28, -8.51, 9.46], [-5.28, -10.32, 9.47], [-5.28, -6.7, 9.47], [-3.52, -0.04, 10.45], [-7.04, -5.63, 10.45], [-5.28, -2.84, 11.47], [-5.28, -1.02, 11.47], [-5.28, -4.65, 11.47], [-7.04, -8.51, 12.49], [-7.04, -10.32, 12.49], [-7.04, -6.7, 12.49], [-1.76, 0.0, 13.5], [-5.28, -5.67, 13.5], [-3.52, -2.84, 14.52], [-3.52, -1.02, 14.52], [-3.52, -4.65, 14.52], [-5.28, -8.51, 15.54], [-5.28, -10.32, 15.54], [-5.28, -6.7, 15.54], [-3.52, 0.0, 16.55], [-7.04, -5.67, 16.55], [-5.28, -2.84, 17.57], [-5.28, -1.02, 17.57], [-5.28, -4.65, 17.57], [-7.03, -8.5, 18.6], [-7.04, -10.31, 18.57], [-7.01, -6.69, 18.59], [-5.29, -11.31, 19.59], [-5.27, -5.66, 19.63], [-3.48, -2.82, 20.73], [-3.52, -1.01, 20.61], [-3.48, -4.63, 20.59], [-5.33, -8.47, 21.57], [-5.33, -10.27, 21.6], [-5.3, -6.69, 21.68], [-3.55, -0.02, 22.62], [-7.04, -5.43, 22.65], [-5.29, -2.59, 23.15], [-5.34, -0.8, 23.69], [-5.21, -4.43, 23.15], [-3.51, -8.51, 6.54], [-3.52, -10.32, 6.51], [-3.52, -6.71, 6.51], [-8.79, -11.17, 7.43], [-8.8, -5.86, 7.43], [-7.04, -2.84, 8.5], [-7.03, -1.03, 8.41], [-7.04, -4.64, 8.41], [-8.8, -8.51, 9.46], [-8.8, -10.32, 9.47], [-8.8, -6.7, 9.47], [-7.04, -0.04, 10.45], [-3.52, -5.63, 10.45], [-1.76, -2.84, 11.47], [-1.76, -1.02, 11.47], [-1.76, -4.65, 11.47], [-3.52, -8.51, 12.49], [-3.52, -10.32, 12.49], [-3.52, -6.7, 12.49], [-5.28, 0.0, 13.5], [-8.8, -5.67, 13.5], [-7.04, -2.84, 14.52], [-7.04, -1.02, 14.52], [-7.04, -4.65, 14.52], [-8.8, -8.51, 15.54], [-8.8, -10.32, 15.54], [-8.8, -6.7, 15.54], [-7.04, 0.0, 16.55], [-3.52, -5.67, 16.55], [-1.76, -2.84, 17.57], [-1.76, -1.02, 17.57], [-1.76, -4.65, 17.57], [-3.53, -8.5, 18.59], [-3.52, -10.31, 18.57], [-3.53, -6.69, 18.59], [-8.8, -11.31, 19.58], [-8.78, -5.69, 19.6], [-7.07, -2.77, 20.74], [-7.05, -0.96, 20.63], [-7.05, -4.58, 20.58], [-8.74, -8.44, 21.54], [-8.77, -10.25, 21.59], [-8.74, -6.64, 21.65], [-3.52, -11.26, 22.6], [-3.48, -5.56, 22.64], [-1.74, -2.61, 23.07], [-1.73, -0.85, 23.74], [-1.8, -4.4, 23.53], [-5.09, -8.51, 43.78], [-2.04, -1.82, 43.78], [-5.32, -10.84, 42.79], [-8.84, -10.84, 42.81], [-7.34, -10.51, 41.87], [-10.34, -11.16, 41.86], [-4.96, -9.23, 40.94], [-2.16, -1.1, 40.93], [-7.08, -1.38, 40.0], [-3.56, -8.95, 39.89], [-7.36, -11.21, 38.97], [-3.28, -10.47, 38.97], [-1.5, -1.02, 38.14], [-5.62, -9.31, 38.14], [-8.84, -10.84, 37.11], [-5.32, -10.84, 37.22], [-3.94, -10.52, 36.15], [-6.7, -11.15, 36.15], [-1.42, -1.7, 35.26], [-5.7, -8.63, 35.26], [-3.56, -8.95, 34.3], [-7.08, -1.38, 34.19], [-3.87, -11.2, 33.28], [-6.78, -10.47, 33.27], [-5.02, -8.58, 32.46], [-2.11, -1.75, 32.46], [-5.32, -10.84, 31.43], [-8.84, -10.84, 31.54], [-7.46, -10.52, 30.47], [-10.22, -11.15, 30.47], [-4.95, -9.27, 29.51], [-2.19, -1.04, 29.52], [-7.11, -1.34, 28.64], [-3.54, -8.96, 28.47], [-7.32, -11.16, 27.62], [-10.14, -10.49, 27.67], [-1.48, -0.92, 26.52], [-5.38, -9.38, 26.7], [-8.82, -10.98, 25.78], [-5.26, -10.78, 25.53], [-3.76, -10.21, 24.71], [-6.84, -10.39, 24.73], [-5.09, -0.95, 43.78], [-5.56, -5.6, 43.78], [-5.32, -3.27, 42.79], [-1.8, -3.27, 42.81], [-7.34, -2.94, 41.87], [-3.3, -3.6, 41.86], [-4.96, -1.66, 40.94], [-5.68, -4.88, 40.93], [-3.56, -5.16, 40.0], [-3.56, -1.38, 39.89], [-7.36, -3.64, 38.97], [-3.28, -2.9, 38.97], [-5.02, -4.8, 38.14], [-5.62, -1.75, 38.14], [-1.8, -3.27, 37.11], [-5.32, -3.27, 37.22], [-3.94, -2.96, 36.15], [-6.7, -3.59, 36.15], [-4.94, -5.48, 35.26], [-5.7, -1.06, 35.26], [-3.56, -1.38, 34.3], [-3.56, -5.16, 34.19], [-3.87, -3.64, 33.28], [-6.78, -2.91, 33.27], [-5.02, -1.02, 32.46], [-5.62, -5.53, 32.46], [-5.32, -3.27, 31.43], [-1.8, -3.27, 31.54], [-7.46, -2.96, 30.47], [-3.18, -3.59, 30.47], [-4.97, -1.67, 29.66], [-5.66, -4.88, 29.56], [-3.51, -5.19, 28.63], [-3.63, -1.37, 28.53], [-7.26, -3.6, 27.65], [-3.26, -2.94, 27.69], [-5.07, -4.93, 26.82], [-5.46, -1.66, 27.05], [-1.77, -3.26, 25.78], [-5.28, -3.24, 26.14], [-3.92, -2.94, 25.08], [-6.66, -3.24, 25.05], [-1.57, -4.73, 43.78], [-9.08, -9.38, 43.78], [-8.84, -7.05, 42.79], [-5.32, -7.06, 42.81], [-3.82, -6.72, 41.87], [-6.82, -7.38, 41.86], [-8.48, -5.44, 40.94], [-9.2, -8.67, 40.93], [-7.08, -8.95, 40.0], [-7.08, -5.16, 39.89], [-3.84, -7.42, 38.97], [-6.8, -6.69, 38.97], [-8.54, -8.58, 38.14], [-2.11, -5.53, 38.14], [-5.32, -7.05, 37.11], [-8.84, -7.05, 37.22], [-7.46, -6.74, 36.15], [-3.18, -7.37, 36.15], [-8.46, -9.26, 35.26], [-2.18, -4.85, 35.26], [-7.08, -5.16, 34.3], [-7.08, -8.95, 34.19], [-7.38, -7.42, 33.28], [-3.26, -6.69, 33.27], [-8.54, -4.8, 32.46], [-9.14, -9.31, 32.46], [-8.84, -7.05, 31.43], [-5.32, -7.05, 31.54], [-3.94, -6.74, 30.47], [-6.7, -7.37, 30.47], [-8.42, -5.48, 29.53], [-9.18, -8.59, 29.51], [-7.06, -9.0, 28.55], [-7.02, -5.2, 28.48], [-3.73, -7.4, 27.55], [-6.78, -6.79, 27.61], [-8.55, -8.57, 26.5], [-1.91, -5.48, 26.76], [-5.26, -7.11, 25.89], [-8.76, -6.97, 25.75], [-7.31, -6.74, 24.71], [-3.17, -6.97, 24.68]], "largest_force_eV_per_A": 0.065}, "run_times": ["structure search with the learned potential PET-MAD and D3 (222 atoms): 810 s on 16 vCPUs (AMD EPYC).", "r²SCAN+rVV10 potentials and edges of a bulk crystal in our DFT code, 2 runs (8 to 12 atoms): 6 to 8 s each on 16 vCPUs (AMD EPYC, Intel Xeon).", "HSE06 band edges of a bulk crystal in our DFT code, 2 runs (8 to 12 atoms): 12 to 14 s each on 16 vCPUs (AMD EPYC).", "r²SCAN+rVV10 relaxation of a slab in our DFT code, 3 runs (96 to 222 atoms): 218 to 2,264 s each on 16 vCPUs (AMD EPYC, Intel Xeon).", "r²SCAN+rVV10 single point of a slab in our DFT code, 3 runs (96 to 222 atoms): 59 to 339 s each on 16 vCPUs (AMD EPYC, Intel Xeon)."]}